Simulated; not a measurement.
{"property": "nucleation of a metal on a surface: a small cluster, flat against heaped", "metal": "Al", "atoms": 3, "substrate": "monolayer MoSe₂", "series": ["Al clusters on monolayer MoSe₂, by the number of atoms", "Clusters of 3 atoms on monolayer MoSe₂, by the metal", "Clusters of 3 Al atoms, by the substrate"], "slab": "It's one free-standing layer. Its cell has 48 atoms.", "method": "Plane-wave PAW DFT, with a dipole correction, a 2×2 k-mesh and 0.03 eV of Gaussian smearing, from which the energies are extrapolated to none. r²SCAN+rVV10 (cutoff 450 eV) chose the structures. PBEsol (420 eV) and rev-vdW-DF2 (420 eV) relaxed those again wherever they give a value, with no wider search. Each of these has its own lattice constant. In the DFT code each final energy had a search for lower electronic states with collinear spins, which doesn't try every magnetic order. There is no spin–orbit, zero-point or thermal term, and no vibrations were calculated. The free atom is in each method's lowest state, which needn't be the real atom's.", "search": "The learned potentials PET-MAD-S v1.6.0 and PET-OMat-S v1.0.0 (with D3) and a third one relaxed 370 random, grown and altered starts, and any that split or came within 4.3 Å of its periodic image was dropped. r²SCAN+rVV10 at 450 eV on a 1×1 k-mesh shifted off Γ began to relax 16 of their low structures, and went on with 8, of which 3 had the full settings. A potential also chose some of the relaxations' steps, but every structure here ends on DFT's own forces (at most 0.06 eV/Å, or 0.08 in the other relaxed methods).", "definitions": "A cluster is heaped if an atom sits on top of others, or stands over 1.2 Å above one and clearly further from the slab, so an upright one counts. Any other is called flat, and can be tilted, puckered or even three-dimensional. Either may be a saddle. One under which a bond of the slab has parted counts apart, as reacted. Reactions, alloying and defects weren't searched for. But for their difference, the energies are of the lower of flat and heaped, and a positive binding is a gain.", "known_errors": "This method missed our own marks against measurements. In r²SCAN+rVV10, dimers' binding on metals had a median error of 47% (0.09 eV; always guessing the measured median gives 34%), too strong in 6 of 14, with the right sign in 10 of 11 changes over 0.1 eV. Lone atoms' binding, nearly all on metals, had a median error of 26% (0.53 eV; always guessing the measured median gives 15%), too strong in 21 of 26, with the right sign in 48 of 62 changes over 0.1 eV. Whether the flat cluster of six is the lower gave the observed wetting in 50 of 59 pairs, and wrongly said 'wets' in 9 and 'does not wet' in 0, while guessing that metals alone are wetted gets 50. No nitride, silica or passivated face was among these. A search of twice the effort from another seed, on 25 random pairs of this sort, ended over 0.1 eV lower for 8 of 129 structures and as much higher for 1 (by at most 1.2 eV, or 11% of that one's binding against free atoms). It found 6 forms that the first hadn't, and missed 3. With a denser mesh (and a metal one layer thicker) or a wider sheet, the binding per atom of 12 clusters of four against free atoms moved by at most 0.09 eV (2%). Heaped less flat moved by at most 0.11 eV (10% of its mean size), but for one case whose new search missed the lowest heap, by 2.0 eV.", "doubts": ["Some of these results are doubtful; see the notes after them."], "energies_eV": {"heaped less flat, for the whole cluster (positive if flat is lower)": {"r²SCAN+rVV10": 0.28, "PBEsol": 0.15, "rev-vdW-DF2": 0.26}, "binding per atom, against lone adatoms": {"r²SCAN+rVV10": 0.47, "PBEsol": 0.41, "rev-vdW-DF2": 0.37}, "binding of the last atom, against a lone adatom": {"r²SCAN+rVV10": 1.02, "PBEsol": 0.72, "rev-vdW-DF2": 0.73}, "energy per atom over the bulk metal": {"r²SCAN+rVV10": 1.89, "PBEsol": 1.86, "rev-vdW-DF2": 1.61}, "binding per atom, against free atoms": {"r²SCAN+rVV10": 1.85, "PBEsol": 1.95, "rev-vdW-DF2": 1.74}}, "agreement_on_the_sign": {"heaped less flat, for the whole cluster (positive if flat is lower)": "all 3 methods agree", "binding per atom, against lone adatoms": "all 3 methods agree"}, "structures_in_r²SCAN+rVV10": {"surface_cell_ang": [[13.22, 0.0], [6.61, 11.44]], "flat": {"shape": "planar", "raised_atoms": 0, "distances_between_neighbours_ang": [2.64, 2.64, 2.71], "each_atom's_nearest_in_the_slab_ang": ["Se 2.55", "Se 2.56", "Se 2.57"], "heights_over_the_clean_slab's_highest_atom_but_H_ang": [2.43, 2.52, 2.52], "largest_move_of_a_slab_atom_but_H_ang": 0.06, "bader_charge_e": 1.07, "atoms'_Hirshfeld_moments_muB": [0.5, 0.0, 0.0], "moment_of_the_cell_muB": 1.0, "highest_filled_and_lowest_empty_level_on_the_mesh_from_the_vacuum_eV": [-4.39, -4.04], "binding_within_the_cluster_lifted_off_and_frozen_eV": 4.09, "binding_of_that_frozen_cluster_to_the_slab_eV": 1.47, "distance_to_its_periodic_image_ang": 10.5, "atoms_from_its_middle_ang": ["Al 1.30 -0.77 -0.06", "Al -1.34 -0.78 0.03", "Al 0.04 1.55 0.03"], "nearest_slab_atoms_ang": ["Se 1.85 -1.05 -2.54", "Se -1.43 -1.07 -2.52", "Se 0.22 1.79 -2.52"]}, "heaped": {"shape": "planar", "raised_atoms": 1, "distances_between_neighbours_ang": [2.56, 2.62, 2.63], "each_atom's_nearest_in_the_slab_ang": ["Se 4.48", "Se 2.64, Se 2.65, Se 2.67", "Se 2.56"], "heights_over_the_clean_slab's_highest_atom_but_H_ang": [4.29, 1.82, 2.53], "largest_move_of_a_slab_atom_but_H_ang": 0.09, "bader_charge_e": 1.14, "atoms'_Hirshfeld_moments_muB": [0.1, 0.2, 0.2], "moment_of_the_cell_muB": 1.0, "highest_filled_and_lowest_empty_level_on_the_mesh_from_the_vacuum_eV": [-4.48, -4.04], "binding_within_the_cluster_lifted_off_and_frozen_eV": 4.15, "binding_of_that_frozen_cluster_to_the_slab_eV": 1.13, "distance_to_its_periodic_image_ang": 11.1, "atoms_from_its_middle_ang": ["Al -0.45 -0.11 1.41", "Al -0.86 -0.61 -1.06", "Al 1.30 0.72 -0.35"], "nearest_slab_atoms_ang": ["Se 0.87 0.38 -2.85", "Se -2.56 0.35 -2.84", "Se -0.87 -2.57 -2.84"]}}, "lone_adatom": {"binding_against_the_free_atom_eV": {"r²SCAN+rVV10": 1.39, "PBEsol": 1.55, "rev-vdW-DF2": 1.36}, "in_r²SCAN+rVV10": {"each_atom's_nearest_in_the_slab_ang": ["Se 2.60, Se 2.68, Se 2.69"], "heights_over_the_clean_slab's_highest_atom_but_H_ang": [1.8], "largest_move_of_a_slab_atom_but_H_ang": 0.13, "bader_charge_e": 0.93, "atoms'_Hirshfeld_moments_muB": [0.0], "moment_of_the_cell_muB": 1.0, "highest_filled_and_lowest_empty_level_on_the_mesh_from_the_vacuum_eV": [-3.98, -3.74]}}, "free_atom's_unpaired_electrons": {"r²SCAN+rVV10": 1.0, "PBEsol": 1.0, "rev-vdW-DF2": 1.0, "HSE06+D3(BJ)": 1.0}, "bulk_metal_cohesive_energy_eV": {"r²SCAN+rVV10": 3.74, "PBEsol": 3.81, "rev-vdW-DF2": 3.35}, "clean_slab_in_r²SCAN+rVV10": {"band_edges_from_the_vacuum_on_a_3x3_mesh_through_Gamma_eV": [-5.58, -4.01]}, "other_runs": "Those of the lone adatom, the clean slab and the other references are in this pair's record of two atoms, and each smaller cluster's in its own.", "notes_on_the_results": {"doubts": ["The program questioned the state or energy of the flat cluster in PBEsol (unconfirmed_state)."]}, "run_times": ["relaxations with a learned potential, and not DFT, 4 runs (51 atoms): 1 to 18 s each on one shared H100.", "search for a cluster's structures on the learned potential PET-MAD-S v1.6.0 (51 atoms): 183 s on 8 vCPUs (AMD EPYC).", "search for a cluster's structures on the learned potential PET-OMat-S v1.0.0 (51 atoms): 113 s on 8 vCPUs (Intel Xeon).", "r²SCAN+rVV10 points of a first look at a cluster, in the DFT code, 8 runs (51 atoms): 110 to 375 s each on 8 vCPUs (AMD EPYC, AMD EPYC 9755, Intel Xeon).", "r²SCAN+rVV10 points of a first look at a cluster (first steps chosen on PET-MAD-S v1.6.0, corrected to them), in the DFT code, 3 runs (51 atoms): 177 to 377 s each on 8 vCPUs (AMD EPYC, AMD EPYC 9755, Intel Xeon).", "r²SCAN+rVV10 points of a first look at a cluster (first steps chosen on PET-OMat-S v1.0.0, corrected to them), in the DFT code, 5 runs (51 atoms): 142 to 314 s each on 8 vCPUs (AMD EPYC, Intel Xeon).", "r²SCAN+rVV10 points that relax a cluster, in the DFT code, 6 runs (51 atoms): 382 to 841 s each on 8 vCPUs (Intel Xeon).", "r²SCAN+rVV10 points that relax a cluster (first steps chosen on PET-MAD-S v1.6.0, corrected to them), in the DFT code (51 atoms): 51 s on 8 vCPUs (AMD EPYC).", "r²SCAN+rVV10 points that relax a cluster (first steps chosen on PET-OMat-S v1.0.0, corrected to them), in the DFT code (51 atoms): 725 s on 8 vCPUs (Intel Xeon).", "r²SCAN+rVV10 points that relax a cluster, with the search for lower states, in the DFT code, 3 runs (51 atoms): 793 to 2,475 s each on 16 vCPUs (AMD EPYC, Intel Xeon).", "PBEsol points that relax a cluster, with the search for lower states, in the DFT code, 2 runs (51 atoms): 325 to 763 s each on 16 vCPUs (Intel Xeon).", "rev-vdW-DF2 points that relax a cluster, with the search for lower states, in the DFT code, 2 runs (51 atoms): 364 to 423 s each on 16 vCPUs (AMD EPYC, Intel Xeon).", "r²SCAN+rVV10 single points of a cluster lifted off its slab, with the search for lower states, in the DFT code, 2 runs (3 atoms): 128 to 167 s each on 8 vCPUs (AMD EPYC 9755, Intel Xeon)."]}